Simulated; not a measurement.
{"material": "Fd-3m LaNi₂(100) on Cmcm Gd₃NbO₇(010)", "family": "metals on semiconductors and insulators", "design": {"substrate": "Gd3NbO7", "film": "LaNi2", "fit": 1}, "method": "One abrupt interface between two stoichiometric slabs in vacuum, at 0 K, with the film strained to the substrate. Indices are on the axes of each space group's standard setting. Each crystal was relaxed beforehand in r²SCAN+rVV10 in VASP. The learned potential PET-MAD ranked its faces and endings, and with D3 chose the arrangement, and but for magnetic metals and some other magnets set the film's thinning and inner displacements and each slab's far face, which DFT holds as they are. r²SCAN+rVV10 in our DFT code (PAW, 480 eV, dipole correction) relaxed up to 6 Å on each side of the interface, and the same atoms of each slab alone, for up to three pairs of endings. The values are those of the pair with the highest work of separation less the cost of its two cuts, which is the potential's less what the bare slabs gain in DFT. Band edges are those of the unstrained bulk crystals in HSE06, plus any spin–orbit shift from r²SCAN in VASP, lined up by the atoms' potentials in each slab's middle, and followed to the interface along any field there.", "check_against_measurements": {"summary": "The barriers were compared with published measurements on 249 pairs, whatever face was measured and with a pair's two barriers related by its measured gap, and were 0.45 eV off for electrons and 0.53 for holes (root mean square), with the largest misses on wide gaps. Their differences between two substrates under one metal beat predicting none, though for electrons only narrowly without the gaps of over 5 eV, but those between two metals on one substrate didn't: they were 0.44 eV off against 0.38, though 70% of those measured at 0.2 eV or more had the right sign. The works were compared with those of 62 pairs, mostly from liquid drops on ceramics or glass and then raised by 28% (the median by which the solid metals' calculated surface energies exceed their liquids' measured surface tensions), and were 0.76 J/m² too high on average, most of all on nitrides, SiC and diamond, and their differences were worse than predicting none (1.04 against 0.54 J/m²). The dipole is unchecked. Where two metals' barriers were calculated to differ by 0.65 eV or more, the measured difference was typically a third of that, so a ranking of metals is the calculation's, and may not hold in real contacts. The 25 electron barriers that were calculated at 0.6 eV or less, with 1.5 eV or more for holes, were 0.5 eV too low on average. About a fifth of the library was added after this comparison: most of its magnets, ordered alloys and semimetals, every crystal of over 24 atoms, and those with Pr, Nd or a noble gas. Eleven electron barriers with those metals, seven of them Cr's, were then 0.77 eV off, or 0.43 without Cr on BN, which was 2.2 eV too low. Three more were stopped unfinished.", "properties": {"electron barrier": {"bar": "missed, with an error in a change of substrate of 0.63 eV, against a bar of 0.40 and 1.31 for predicting no change", "least_change_taken_as_resolved": "0.65 eV"}, "hole barrier": {"bar": "missed, with an error in a change of substrate of 0.80 eV, against a bar of 0.40 and 1.71 for predicting no change", "least_change_taken_as_resolved": "0.8 eV"}}, "failed": {"a barrier's change between two metals on one substrate": "an error of 0.44 eV, against a bar of 0.40 and 0.38 for predicting no change", "work of separation": "an error in a change of 1.04 J/m², against a bar of 0.45 and 0.54 for predicting no change"}}, "known_limit": "Against measurements of liquid metals on crystals with a gap, this method's works of separation did worse than predicting no change. They are those of ideal, clean faces, and can be many times the measured ones, above all on diamond, SiC and nitrides. Where our DFT code holds a lanthanide's 4f shell in the core, it uses pslibrary's PAW files with an added f projector. That projector was set by agreement with VASP, so a repeat in VASP isn't wholly independent.", "warnings": ["The 4f electrons of Gd are held in the core, as for a trivalent atom, by pslibrary's PAW files with an added f projector that was set by agreement with VASP.", "Nothing tests how far the two crystals would react in time, or whether this interface could be grown. Other faces, endings or oxygen contents can give very different values."], "caution": "Some of these results are doubtful; see the notes after them.", "substrate": {"formula": "Gd3NbO7", "space_group": "Cmcm", "lattice_lengths_A": [7.429, 10.543, 7.512], "face": "(010)", "cells_in_the_ending": 1, "outer_planes_before_relaxing": "O, Gd₂ at 1.4 Å, O₅ at 2.5 Å (the cut goes through a plane of O₆, and leaves it partly filled, with O)", "on_the_relaxed_bare_face": "each element's outermost atom lies at a depth of 0.0 Å for O, 1.3 Å for Gd and 3.6 Å for Nb", "hse06_gap_eV": 4.26, "r2scan_rvv10_gap_without_spin_orbit_coupling_eV": 3.24, "spin_orbit_coupling_included": true, "bare_ionisation_energy_eV": 6.91, "bare_electron_affinity_eV": 2.66}, "film": {"formula": "LaNi2", "space_group": "Fd-3m", "lattice_lengths_A": [7.277, 7.277, 7.277], "face": "(100)", "cells_in_the_ending": 1, "outer_planes_before_relaxing": "La, Ni₂ at 0.9 Å, La at 1.8 Å, Ni₂ at 2.7 Å", "on_the_relaxed_bare_face": "each element's outermost atom lies at a depth of 0.0 Å for La and 2.0 Å for Ni", "note": "The lattice lengths are the unstrained crystal's, and the bare levels the strained film's.", "bare_work_function_eV": 2.62}, "fit": "2 cells of LaNi₂(100) on 1 of Gd₃NbO₇(010), with [010] along [100], in 55.8 Å² and 130 atoms; the film is strained by +3.2% and +2.1% in the plane and −4.2% along its normal", "values": {"electron_barrier_eV": 0.67, "hole_barrier_eV": 3.59, "work_of_separation_J_per_m2": 2.12, "shortest_distance_across_A": 2.26, "interface_dipole_eV": -0.71}, "standard_errors": {"work_of_separation_J_per_m2": 0.02, "electron_barrier_eV": 0.09, "hole_barrier_eV": 0.09, "interface_dipole_eV": 0.2, "shortest_distance_across_A": 0.17}, "definitions": {"electron_barrier_eV": "The substrate's conduction edge less the Fermi level.", "hole_barrier_eV": "The Fermi level less the substrate's valence edge.", "work_of_separation_J_per_m2": "The energy to part the interface into two relaxed slabs, with the film still strained.", "shortest_distance_across_A": "The shortest distance between an atom of the substrate and one of the film.", "interface_dipole_eV": "How far joining raises the film's levels against the substrate's, from where a common vacuum level puts them.", "standard_errors": "Rough allowances for tied endings, a field in a slab, charge in r²SCAN's bands or a semimetal's gap on the k-mesh. They aren't statistical, and leave out the method's own error."}, "search": ["the learned potential PET-MAD, with D3's dispersion, relaxed 30 placings of 3 pairs of endings, and has a work of separation of 2.24 J/m² for this one", "Gd₃NbO₇ ends, before relaxing and in one cell of its face, in O, Gd₂ at 1.4 Å, O₅ at 2.5 Å (the cut goes through a plane of O₆, and leaves it partly filled, with O)", "LaNi₂ ends, before relaxing and in one cell of its face, in La, Ni₂ at 0.9 Å, La at 1.8 Å, Ni₂ at 2.7 Å", "the potential has no spin, and was given Y in place of Gd"], "other_endings": ["in the same DFT with LaNi₂ ending in La, Ni at 0.9 Å, Ni₂ at 2.7 Å (the cut goes through a plane of Ni₂, and leaves it partly filled, with Ni), which ranks 0.06 J/m² behind: electron barrier 0.50 eV, hole barrier 3.76 eV, dipole −0.30 eV and work of separation 2.16 J/m², with a bare work function of 2.85 eV for LaNi₂ and Ni–O nearest across (its joined cell's furthest atom, of La, moved 3.42 Å; less sure, for a rearranged joined cell, a rearranged bare slab and a slab that may have changed form)", "in the same DFT with LaNi₂ ending in Ni₂, La at 0.9 Å, Ni₂ at 1.8 Å, La at 2.7 Å, which ranks 0.39 J/m² behind: electron barrier 0.37 eV, hole barrier 3.89 eV, dipole −0.40 eV and work of separation 1.70 J/m², with a bare work function of 2.62 eV for LaNi₂ and Ni–O nearest across (its joined cell's furthest atom, of La, moved 3.27 Å; less sure, for charge in r²SCAN's own bands, a rearranged joined cell, a rearranged bare slab and the start of a reaction or of mixing)", "another pair of endings ties with the first, in this ranking or in the potential's alone, so its values could have come first"], "bonding": "shortest distance across 2.26 Å (La–O, the film's atom first); contacts within 1.17 times their covalent radii and 0.7 Å of both atoms' shortest: La–O 12.5 per nm² at 2.26–2.80 Å, Ni–Gd 7.2 per nm² at 2.92–3.49 Å, La–Gd 1.8 per nm² at 4.12 Å", "structure": {"cell_A": [[7.429, 0.0, 0.0], [0.0, 7.512, 0.0], [0.0, 0.0, 48.0]], "symbols": "O Gd Gd O O O O O O Gd Gd Nb Nb O O O O O O O Gd Gd Gd Gd O O O O O O O Gd Gd Nb Nb O O O O O O O Gd Gd Gd Gd O O O O O O O Gd Gd Nb Nb O O O O O O O Gd Gd Gd Gd O O O O O O O Gd Gd Nb Nb O O O O O O Gd Gd O Ni Ni La Ni Ni La Ni Ni La Ni Ni La Ni Ni La Ni Ni La Ni Ni La Ni Ni La Ni Ni La Ni Ni La Ni Ni La Ni Ni La Ni Ni La Ni Ni La", "substrate_atoms": 88, "positions_from_the_learned_potential_A": [[7.34, 5.63, 6.94], [5.76, 5.65, 8.27], [1.55, 5.61, 8.2], [3.64, 5.62, 8.97], [5.79, 0.14, 9.3], [5.8, 3.64, 9.26], [1.54, 0.11, 9.2], [1.53, 3.6, 9.22], [7.4, 5.63, 9.85], [3.73, 3.89, 10.52], [3.46, 7.41, 10.47], [7.41, 3.69, 10.38], [7.36, 0.06, 10.4], [7.43, 1.88, 11.16], [1.55, 7.33, 11.76], [1.43, 4.0, 11.79], [6.2, 7.24, 11.91], [5.97, 3.97, 11.81], [3.72, 1.88, 11.57], [3.73, 5.66, 11.83], [1.72, 1.89, 12.86], [5.71, 1.87, 12.86], [1.94, 5.66, 13.22], [5.48, 5.61, 13.25], [0.0, 1.88, 14.24], [0.0, 5.63, 14.31], [2.26, 0.24, 14.37], [2.26, 3.52, 14.37], [5.17, 0.24, 14.37], [5.17, 3.52, 14.37], [3.71, 5.63, 14.97], [0.0, 3.76, 15.67], [0.0, 0.0, 15.67], [3.71, 3.76, 15.67], [3.71, 0.0, 15.67], [3.71, 1.88, 16.37], [5.17, 7.27, 16.98], [5.17, 3.99, 16.98], [2.26, 7.27, 16.98], [2.26, 3.99, 16.98], [0.0, 1.88, 17.04], [0.0, 5.63, 17.1], [5.44, 1.88, 18.12], [1.99, 1.88, 18.12], [5.7, 5.63, 18.5], [1.72, 5.63, 18.5], [3.71, 1.88, 19.51], [3.71, 5.63, 19.58], [5.97, 0.24, 19.64], [5.97, 3.52, 19.64], [1.46, 0.24, 19.64], [1.46, 3.52, 19.64], [0.0, 5.63, 20.24], [3.71, 3.76, 20.94], [3.71, 0.0, 20.94], [0.0, 3.76, 20.94], [0.0, 0.0, 20.94], [0.0, 1.88, 21.64], [1.46, 7.27, 22.25], [1.46, 3.99, 22.25], [5.97, 7.27, 22.25], [5.97, 3.99, 22.25], [3.71, 1.88, 22.31], [3.71, 5.63, 22.38], [1.75, 1.87, 23.26], [5.67, 1.88, 23.31], [1.99, 5.64, 23.7], [5.43, 5.63, 23.74], [0.02, 1.88, 24.57], [0.01, 5.62, 24.96], [2.22, 0.26, 24.86], [2.17, 3.52, 24.83], [5.28, 0.18, 25.02], [5.24, 3.53, 24.95], [3.64, 5.64, 25.37], [0.13, 3.58, 25.94], [0.12, 0.15, 25.89], [3.67, 3.73, 26.08], [3.71, 7.51, 26.18], [3.79, 1.88, 26.61], [4.53, 7.09, 27.88], [4.56, 4.23, 27.71], [1.78, 7.36, 27.42], [1.78, 3.74, 27.44], [6.98, 1.86, 27.3], [5.13, 2.19, 28.58], [1.28, 1.62, 28.73], [3.21, 1.96, 29.53], [4.94, 7.15, 41.06], [3.1, 1.53, 41.06], [2.16, 6.22, 40.97], [6.88, 7.23, 39.62], [1.16, 1.45, 39.62], [4.02, 0.58, 38.8], [1.27, 7.12, 37.96], [3.06, 5.31, 37.96], [2.17, 2.46, 37.1], [3.1, 7.16, 36.21], [1.23, 5.28, 36.2], [0.31, 0.59, 35.34], [4.93, 7.17, 34.47], [3.07, 1.52, 34.48], [2.15, 6.24, 33.59], [6.72, 7.1, 32.73], [1.14, 1.46, 32.75], [3.59, 0.94, 31.52], [1.01, 7.0, 31.03], [3.3, 5.36, 31.24], [2.59, 5.52, 28.75], [1.23, 3.4, 41.06], [6.81, 5.28, 41.06], [5.88, 2.46, 40.97], [3.17, 3.47, 39.62], [4.88, 5.21, 39.62], [0.31, 4.34, 38.8], [4.99, 3.37, 37.96], [6.77, 1.56, 37.96], [5.88, 6.22, 37.1], [6.81, 3.4, 36.21], [4.95, 1.52, 36.2], [4.02, 4.34, 35.34], [1.21, 3.4, 34.47], [6.85, 5.24, 34.45], [5.83, 2.38, 33.58], [3.15, 3.45, 32.83], [5.09, 5.38, 32.77], [0.55, 3.99, 31.7], [5.21, 3.56, 31.19], [6.77, 1.32, 30.95], [5.96, 6.18, 29.91]], "relaxed_positions_A": [[7.34, 5.63, 6.94], [5.76, 5.65, 8.27], [1.55, 5.61, 8.2], [3.64, 5.62, 8.97], [5.79, 0.14, 9.3], [5.8, 3.64, 9.26], [1.54, 0.11, 9.2], [1.53, 3.6, 9.22], [7.4, 5.63, 9.85], [3.73, 3.89, 10.52], [3.46, 7.41, 10.47], [7.41, 3.69, 10.38], [7.36, 0.06, 10.4], [7.43, 1.88, 11.16], [1.55, 7.33, 11.76], [1.43, 4.0, 11.79], [6.2, 7.24, 11.91], [5.97, 3.97, 11.81], [3.72, 1.88, 11.57], [3.73, 5.66, 11.83], [1.72, 1.89, 12.86], [5.71, 1.87, 12.86], [1.94, 5.66, 13.22], [5.48, 5.61, 13.25], [0.0, 1.88, 14.24], [0.0, 5.63, 14.31], [2.26, 0.24, 14.37], [2.26, 3.52, 14.37], [5.17, 0.24, 14.37], [5.17, 3.52, 14.37], [3.71, 5.63, 14.97], [0.0, 3.76, 15.67], [0.0, 0.0, 15.67], [3.71, 3.76, 15.67], [3.71, 0.0, 15.67], [3.71, 1.88, 16.37], [5.17, 7.27, 16.98], [5.17, 3.99, 16.98], [2.26, 7.27, 16.98], [2.26, 3.99, 16.98], [0.0, 1.88, 17.04], [0.0, 5.63, 17.1], [5.44, 1.88, 18.12], [1.99, 1.88, 18.12], [5.7, 5.63, 18.5], [1.72, 5.63, 18.5], [3.71, 1.88, 19.51], [3.71, 5.63, 19.58], [5.97, 0.24, 19.64], [5.97, 3.52, 19.64], [1.46, 0.24, 19.64], [1.46, 3.52, 19.64], [0.0, 5.63, 20.24], [3.71, 3.76, 20.94], [3.71, 0.0, 20.94], [0.0, 3.76, 20.94], [0.0, 0.0, 20.94], [0.0, 1.88, 21.64], [1.46, 7.27, 22.25], [1.46, 3.99, 22.25], [5.97, 7.27, 22.25], [5.97, 3.99, 22.25], [3.71, 1.88, 22.31], [3.71, 5.63, 22.38], [1.76, 1.89, 23.37], [5.66, 1.89, 23.41], [2.0, 5.65, 23.79], [5.44, 5.64, 23.78], [0.02, 1.89, 24.75], [0.01, 5.63, 25.02], [2.38, 0.26, 24.82], [2.28, 3.54, 24.95], [5.19, 0.24, 24.91], [5.21, 3.53, 25.0], [3.73, 5.64, 25.38], [-0.03, 3.64, 26.14], [-0.13, 0.14, 26.11], [3.67, 3.85, 26.32], [3.68, 7.49, 26.25], [3.75, 1.89, 26.92], [5.4, 7.24, 27.46], [5.19, 4.05, 27.68], [1.89, 7.41, 27.31], [1.98, 3.82, 27.57], [7.3, 1.9, 27.56], [5.36, 1.88, 28.64], [1.76, 1.78, 28.71], [3.63, 0.38, 29.4], [4.86, 6.94, 41.1], [3.02, 1.32, 41.1], [2.08, 6.01, 41.01], [6.8, 7.02, 39.66], [1.08, 1.24, 39.66], [3.94, 0.37, 38.84], [1.19, 6.91, 37.99], [2.98, 5.1, 37.99], [2.09, 2.25, 37.14], [3.02, 6.95, 36.25], [1.15, 5.07, 36.24], [0.23, 0.38, 35.37], [4.87, 6.94, 34.55], [2.99, 1.31, 34.56], [2.09, 6.03, 33.61], [6.61, 6.93, 32.8], [1.19, 1.33, 32.76], [3.78, 0.5, 31.65], [0.82, 7.0, 31.11], [3.19, 4.89, 31.27], [2.12, 5.77, 28.95], [1.15, 3.19, 41.1], [6.73, 5.07, 41.1], [5.8, 2.25, 41.01], [3.09, 3.26, 39.66], [4.8, 5.0, 39.66], [0.23, 4.13, 38.84], [4.91, 3.16, 37.99], [6.69, 1.35, 37.99], [5.8, 6.01, 37.14], [6.73, 3.19, 36.25], [4.87, 1.31, 36.24], [3.94, 4.13, 35.37], [1.14, 3.19, 34.52], [6.73, 5.07, 34.51], [5.76, 2.21, 33.65], [2.95, 3.1, 32.8], [4.97, 5.19, 32.8], [0.26, 4.03, 31.82], [4.92, 3.27, 31.25], [6.74, 1.29, 31.15], [5.43, 5.75, 29.27]], "largest_force_eV_per_A": 0.786}, "notes_on_the_results": {"warnings": ["Gd₃NbO₇'s bare levels, and so the dipole, are those of its partly filled plane, and may be far from a real surface's. So may the line-up, where the crystals hardly bond.", "The joined cell has rearranged, moving an atom of O in Gd₃NbO₇ by 1.6 Å and an atom of La in LaNi₂ by 3.7 Å, and another search could end elsewhere.", "The crystals have begun to react or mix, and the values include that. These atoms have lost at least half of their shortest bonds to their own crystal, and are bonded to the other: 1 La of LaNi₂ (from Ni to O).", "Alone, the slab of LaNi₂ has rearranged, moving an atom of La by 3.7 Å, much as in the joined cell. Its bare levels are that slab's, and the work is measured against it.", "Relaxation hadn't settled in the joined cell (0.79 eV/Å)."]}, "run_times": ["structure search with the learned potential PET-MAD and D3 (130 atoms): 437 s on 16 vCPUs (AMD EPYC).", "r²SCAN+rVV10 potentials and edges of a bulk crystal in our DFT code (22 atoms): 8 s on 16 vCPUs (AMD EPYC).", "HSE06 band edges of a bulk crystal in our DFT code (22 atoms): 48 s on 60 vCPUs (AMD EPYC).", "r²SCAN+rVV10 relaxation of a slab in our DFT code, 9 runs (88 to 130 atoms): 200 to 5,009 s each on 16 vCPUs (Intel Xeon).", "r²SCAN+rVV10 single point of a slab in our DFT code, 4 runs (88 to 130 atoms): 328 to 4,484 s each on 16 vCPUs (Intel Xeon).", "r²SCAN+rVV10 relaxation of a slab in our DFT code, 2 runs (42 atoms): 103 to 176 s each on 16 vCPUs (Intel Xeon).", "r²SCAN+rVV10 single point of a slab in our DFT code, 3 runs (42 atoms): 57 to 71 s each on 16 vCPUs (Intel Xeon).", "r²SCAN+rVV10 relaxation of a slab in our DFT code (42 atoms): 241 s on 16 vCPUs (Intel Xeon)."]}